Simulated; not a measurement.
{"series": "Adsorption of Hf(NEtMe)4 on Si(111)", "what_changes": "how the surface is ended", "about": "These values are gathered from the members' own records, and the series may have further members that aren't given here. A pair of members is compared in the methods that have both. The methods disagree on it if two put it in opposite orders, each by more than any stated margin, and it's otherwise too close to tell if one is within that margin. Signs are counted likewise. A percentage is null where the mean size is within the margin. Agreement between methods doesn't show that they're right.", "quantities": [{"quantity": "adsorption energy, in eV", "methods_and_checks": ["Plane-wave PAW DFT, with one adsorbate in a periodic slab's cell. A learned potential proposed the poses, r²SCAN+rVV10 relaxed the best, and the other functionals took its lowest structure, which they relaxed again on metals and left as it was elsewhere, so another form may be lower in them. Each value is for the lowest structure found in which the adsorbate stays whole, counted from the clean slab and the free adsorbate, and is negative for binding. A member that reacted in every start, or in effect in its lowest structure, is missing. Reactions weren't searched for and no barrier was calculated, so a member with no remark on a lower product may be only metastable too. Members can also differ in their cell, as each one's coverage shows, and unlike surfaces in their slab's thickness and in how fully they're ended."], "members": [{"member": "Si(111), with one CH₃ on each top Si atom", "note": "0.7 per nm²; no bond to the surface; its class is unchecked against measurements. ", "r²SCAN+rVV10": -0.65, "rev-vdW-DF2": -0.61, "RPBE-D3": -0.63, "HSE06-D3": -0.7, "ωB97M-V": -0.74}, {"member": "Si(111), with one Cl on each top Si atom", "note": "0.7 per nm²; no bond to the surface; its class is unchecked against measurements; its own record has a doubt. ", "r²SCAN+rVV10": -0.67, "rev-vdW-DF2": -0.63, "RPBE-D3": -0.64, "HSE06-D3": -0.74}, {"member": "Si(111), with one H on each top Si atom", "note": "0.7 per nm²; no bond to the surface; its class is unchecked against measurements", "r²SCAN+rVV10": -0.62, "rev-vdW-DF2": -0.63, "RPBE-D3": -0.64, "HSE06-D3": -0.81, "ωB97M-V": -0.79}], "agreement": {"margin": 0.05, "all methods": {"on_each_member's_sign": {"agree": 3, "disagree": 0}, "on_each_pair's_order": {"agree": 0, "disagree": 0, "too_close_to_tell": 3}}, "rev-vdW-DF2 against r²SCAN+rVV10": {"on_each_member's_sign": {"agree": 3, "disagree": 0}, "on_each_pair's_order": {"agree": 0, "disagree": 0, "too_close_to_tell": 3}, "mean_difference": 0.0233, "mean_absolute_difference_as_percent_of_the_mean_size": 4.6, "mean_absolute_difference_in_changes_between_members_as_percent_of_their_mean_size": null}, "RPBE-D3 against r²SCAN+rVV10": {"on_each_member's_sign": {"agree": 3, "disagree": 0}, "on_each_pair's_order": {"agree": 0, "disagree": 0, "too_close_to_tell": 3}, "mean_difference": 0.01, "mean_absolute_difference_as_percent_of_the_mean_size": 3.6, "mean_absolute_difference_in_changes_between_members_as_percent_of_their_mean_size": null}, "HSE06-D3 against r²SCAN+rVV10": {"on_each_member's_sign": {"agree": 3, "disagree": 0}, "on_each_pair's_order": {"agree": 0, "disagree": 0, "too_close_to_tell": 3}, "mean_difference": -0.103, "mean_absolute_difference_as_percent_of_the_mean_size": 16.0, "mean_absolute_difference_in_changes_between_members_as_percent_of_their_mean_size": null}, "ωB97M-V against r²SCAN+rVV10": {"on_each_member's_sign": {"agree": 2, "disagree": 0}, "on_each_pair's_order": {"agree": 0, "disagree": 0, "too_close_to_tell": 1}, "mean_difference": -0.13, "mean_absolute_difference_as_percent_of_the_mean_size": 20.5, "mean_absolute_difference_in_changes_between_members_as_percent_of_their_mean_size": null}}}]}